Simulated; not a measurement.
{"series": "Adsorption of the hydrogen halides on 4H-SiC(0001), with one H on each top Si atom", "what_changes": "the halogen", "about": "These values are gathered from the members' own records, and the series may have further members that aren't given here. A pair of members is compared in the methods that have both. The methods disagree on it if two put it in opposite orders, each by more than any stated margin, and it's otherwise too close to tell if one is within that margin. Signs are counted likewise. A percentage is null where the mean size is within the margin. Agreement between methods doesn't show that they're right.", "quantities": [{"quantity": "adsorption energy, in eV", "methods_and_checks": ["Plane-wave PAW DFT, with one adsorbate in a periodic slab's cell. A learned potential proposed the poses, r²SCAN+rVV10 relaxed the best, and the other functionals took its lowest structure, which they relaxed again on metals and left as it was elsewhere, so another form may be lower in them. Each value is for the lowest structure found in which the adsorbate stays whole, counted from the clean slab and the free adsorbate, and is negative for binding. A member that reacted in every start, or in effect in its lowest structure, is missing. Reactions weren't searched for and no barrier was calculated, so a member with no remark on a lower product may be only metastable too. Members can also differ in their cell, as each one's coverage shows, and unlike surfaces in their slab's thickness and in how fully they're ended."], "members": [{"member": "HF", "note": "1.0 per nm²; no bond to the surface; its class is unchecked against measurements", "r²SCAN+rVV10": -0.11, "rev-vdW-DF2": -0.1, "RPBE-D3": -0.11, "HSE06-D3": -0.12, "ωB97M-V": -0.09}, {"member": "HCl", "note": "1.0 per nm²; no bond to the surface; its class is unchecked against measurements", "r²SCAN+rVV10": -0.11, "rev-vdW-DF2": -0.12, "RPBE-D3": -0.14, "HSE06-D3": -0.17, "ωB97M-V": -0.12}, {"member": "HBr", "note": "1.0 per nm²; no bond to the surface; its class is unchecked against measurements", "r²SCAN+rVV10": -0.13, "rev-vdW-DF2": -0.13, "RPBE-D3": -0.15, "HSE06-D3": -0.2, "ωB97M-V": -0.14}], "agreement": {"margin": 0.05, "all methods": {"on_each_member's_sign": {"agree": 3, "disagree": 0}, "on_each_pair's_order": {"agree": 0, "disagree": 0, "too_close_to_tell": 3}}, "rev-vdW-DF2 against r²SCAN+rVV10": {"on_each_member's_sign": {"agree": 3, "disagree": 0}, "on_each_pair's_order": {"agree": 0, "disagree": 0, "too_close_to_tell": 3}, "mean_difference": 0.0, "mean_absolute_difference_as_percent_of_the_mean_size": 5.7, "mean_absolute_difference_in_changes_between_members_as_percent_of_their_mean_size": null}, "RPBE-D3 against r²SCAN+rVV10": {"on_each_member's_sign": {"agree": 3, "disagree": 0}, "on_each_pair's_order": {"agree": 0, "disagree": 0, "too_close_to_tell": 3}, "mean_difference": -0.0167, "mean_absolute_difference_as_percent_of_the_mean_size": 14.3, "mean_absolute_difference_in_changes_between_members_as_percent_of_their_mean_size": null}, "HSE06-D3 against r²SCAN+rVV10": {"on_each_member's_sign": {"agree": 3, "disagree": 0}, "on_each_pair's_order": {"agree": 0, "disagree": 0, "too_close_to_tell": 3}, "mean_difference": -0.0467, "mean_absolute_difference_as_percent_of_the_mean_size": 40.0, "mean_absolute_difference_in_changes_between_members_as_percent_of_their_mean_size": null}, "ωB97M-V against r²SCAN+rVV10": {"on_each_member's_sign": {"agree": 3, "disagree": 0}, "on_each_pair's_order": {"agree": 0, "disagree": 0, "too_close_to_tell": 3}, "mean_difference": 0.0, "mean_absolute_difference_as_percent_of_the_mean_size": 11.4, "mean_absolute_difference_in_changes_between_members_as_percent_of_their_mean_size": null}}}]}